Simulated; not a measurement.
{"material": "Pbca ZnAs(001) on R-3m KTbS₂(0001)", "family": "junctions of semiconductors and insulators", "design": {"substrate": "KTbS2", "film": "ZnAs", "fit": 1}, "method": "One abrupt interface between two stoichiometric slabs in vacuum, at 0 K, with the film strained to the substrate. Indices are on the axes of each space group's standard setting. Each crystal was relaxed beforehand in r²SCAN+rVV10 in VASP. The learned potential PET-MAD ranked its faces and endings, and with D3 chose the arrangement, and but for magnetic metals and some other magnets set the film's thinning and inner displacements and each slab's far face, which DFT holds as they are. r²SCAN+rVV10 in our DFT code (PAW, 480 eV, dipole correction) relaxed up to 6 Å on each side of the interface, and the same atoms of each slab alone, for up to three pairs of endings. The values are those of the pair with the highest work of separation less the cost of its two cuts, which is the potential's less what the bare slabs gain in DFT. Band edges are those of the unstrained bulk crystals in HSE06, plus any spin–orbit shift, lined up by the atoms' potentials in each slab's middle, and followed to the interface along any field there. The spin–orbit shifts of KTbS₂ and ZnAs are from r²SCAN in VASP.", "check_against_measurements": {"summary": "The valence offsets were compared with published measurements on 103 pairs, whatever face was measured, and the conduction offsets on 40, many of them derived from measured gaps. They were 0.91 and 0.93 eV off (root mean square). Half of the valence offsets were within 0.38 eV, but 19 missed by over 1 eV, and the worst by 3.9 eV. Sorted afterwards, those with a face that is said to be made neutral by a partly filled plane, or with a warning of a field, did no better than predicting no change, and those with a gap of over 6 eV were about 1.2 eV off. The work and the dipole are unchecked. About a fifth of the library was added after this comparison: most of its magnets, ordered alloys and semimetals, every crystal of over 24 atoms, and those with Pr, Nd or a noble gas.", "properties": {"valence offset": {"bar": "missed, with a mean error in a change of 0.92 eV, against a bar of 0.35 and 1.76 for predicting no change", "least_change_taken_as_resolved": "0.95 eV"}, "conduction offset": {"bar": "missed, with a mean error in a change of 0.70 eV, against a bar of 0.35 and 1.42 for predicting no change", "least_change_taken_as_resolved": "0.95 eV"}}}, "known_limit": "Where our DFT code holds a lanthanide's 4f shell in the core, it uses pslibrary's PAW files with an added f projector. That projector was set by agreement with VASP, so a repeat in VASP isn't wholly independent. Our DFT code often warns that a k-mesh, which is shifted off Γ, lacks the crystal's symmetry. For 107 bulk crystals with that warning, the HSE06 gaps were within 0.1 eV of VASP's. Its effect on the slabs is untested.", "warnings": ["The 4f electrons of Tb are held in the core, as for a trivalent atom, by pslibrary's PAW files with an added f projector that was set by agreement with VASP.", "Nothing tests how far the two crystals would react in time, or whether this interface could be grown. Other faces, endings or oxygen contents can give very different values."], "caution": "Some of these results are doubtful; see the notes after them.", "substrate": {"formula": "KTbS2", "space_group": "R-3m", "lattice_lengths_A": [4.038, 4.038, 21.829], "face": "(0001)", "cells_in_the_ending": 2, "outer_planes_before_relaxing": "K, S₂ at 2.1 Å", "on_the_relaxed_bare_face": "each element's outermost atom lies at a depth of 0.0 Å for K, 1.8 Å for S and 3.3 Å for Tb", "hse06_gap_eV": 3.14, "r2scan_rvv10_gap_without_spin_orbit_coupling_eV": 2.6, "spin_orbit_coupling_included": true, "bare_ionisation_energy_eV": 2.39, "bare_electron_affinity_eV": -0.75}, "film": {"formula": "ZnAs", "space_group": "Pbca", "lattice_lengths_A": [5.661, 7.215, 7.531], "face": "(001)", "cells_in_the_ending": 1, "outer_planes_before_relaxing": "Zn₂As₂, Zn₂As₂ at 1.9 Å", "on_the_relaxed_bare_face": "each element's outermost atom lies at a depth of 0.0 Å for As and 0.5 Å for Zn", "note": "The lattice lengths are the unstrained crystal's, and the bare levels the strained film's.", "hse06_gap_eV": 0.91, "r2scan_rvv10_gap_without_spin_orbit_coupling_eV": 0.78, "spin_orbit_coupling_included": true, "bare_ionisation_energy_eV": 4.78, "bare_electron_affinity_eV": 3.87}, "fit": "3 cells of ZnAs(001) on 8 of KTbS₂(0001), with [010] along [1-100], in 113.0 Å² and 240 atoms; the film is strained by −3.0% and −4.9% in the plane and +3.1% along its normal", "values": {"valence_offset_eV": -0.7, "conduction_offset_eV": -2.93, "work_of_separation_J_per_m2": 0.22, "shortest_distance_across_A": 3.35, "interface_dipole_eV": 1.69, "alignment": "staggered (type II), with the lower conduction edge in ZnAs and the higher valence edge in KTbS₂"}, "standard_errors": {"valence_offset_eV": 0.2, "conduction_offset_eV": 0.2, "interface_dipole_eV": 0.2}, "definitions": {"valence_offset_eV": "The film's valence edge less the substrate's.", "conduction_offset_eV": "The film's conduction edge less the substrate's.", "work_of_separation_J_per_m2": "The energy to part the interface into two relaxed slabs, with the film still strained.", "shortest_distance_across_A": "The shortest distance between an atom of the substrate and one of the film.", "interface_dipole_eV": "How far joining raises the film's levels against the substrate's, from where a common vacuum level puts them.", "standard_errors": "Rough allowances for tied endings, a field in a slab, charge in r²SCAN's bands or a semimetal's gap on the k-mesh. They aren't statistical, and leave out the method's own error."}, "search": ["the learned potential PET-MAD, with D3's dispersion, relaxed 32 placings, and has a work of separation of 0.43 J/m² for this one", "KTbS₂(0001) is made neutral by a partly filled outer plane, and ends, before relaxing and in 2 cells of its face, in K, S₂ at 2.1 Å", "ZnAs ends, before relaxing and in one cell of its face, in Zn₂As₂, Zn₂As₂ at 1.9 Å", "the potential has no spin, and was given Y in place of Tb"], "other_endings": [], "bonding": "shortest distance across 3.35 Å (As–K, the film's atom first); contacts within 1.17 times their covalent radii and 0.7 Å of both atoms' shortest: As–K 5.3 per nm² at 3.35–3.64 Å, Zn–K 1.8 per nm² at 3.55–3.57 Å", "structure": {"cell_A": [[-6.057, -3.497, 0.0], [8.076, -13.989, 0.0], [0.0, 0.0, 60.48]], "symbols": "K S S Tb Tb S S K K S S Tb Tb S S K K S S Tb Tb S S K K S S Tb Tb S S K K S S Tb Tb S S K K S S Tb Tb S S K K S S Tb Tb S S K K S S Tb Tb S S K K S S Tb Tb S S K K S S Tb Tb S S K K S S Tb Tb S S K K S S Tb Tb S S K Zn Zn As As As As Zn Zn Zn Zn As As As As Zn Zn Zn Zn As As As As Zn Zn Zn Zn As As As As Zn Zn Zn Zn As As As As Zn Zn Zn Zn As As As As Zn Zn Zn Zn As As As As Zn Zn Zn Zn As As As As Zn Zn Zn Zn As As As As Zn Zn Zn Zn As As As As Zn Zn Zn Zn As As As As Zn Zn Zn Zn As As As As Zn Zn Zn Zn As As As As Zn Zn Zn Zn As As As As Zn Zn Zn Zn As As As As Zn Zn Zn Zn As As As As Zn Zn Zn Zn As As As As Zn Zn Zn Zn As As As As Zn Zn", "substrate_atoms": 96, "positions_from_the_learned_potential_A": [[1.99, -10.51, 7.58], [0.01, -11.65, 9.45], [4.03, -11.66, 9.41], [4.05, -9.32, 10.88], [2.0, -12.84, 10.93], [2.03, -10.48, 12.39], [6.04, -10.5, 12.39], [4.04, -11.66, 14.52], [0.0, -11.66, 14.52], [2.02, -12.82, 16.67], [4.04, -9.33, 16.67], [0.0, -13.99, 18.16], [2.02, -10.49, 18.16], [4.04, -11.66, 19.65], [-0.0, -11.66, 19.65], [4.04, -9.33, 21.8], [2.02, -12.82, 21.8], [2.0, -10.5, 23.86], [0.01, -13.98, 23.86], [-0.02, -11.66, 25.43], [4.05, -11.66, 25.36], [4.03, -9.34, 26.8], [2.03, -12.82, 26.84], [2.08, -10.49, 28.79], [-0.03, -7.01, 7.58], [-2.01, -8.15, 9.45], [2.01, -8.17, 9.41], [2.03, -5.82, 10.88], [-0.02, -9.34, 10.93], [0.02, -6.98, 12.39], [4.02, -7.0, 12.39], [2.02, -8.16, 14.52], [-2.02, -8.16, 14.52], [0.0, -9.33, 16.67], [2.02, -5.83, 16.67], [-2.02, -10.49, 18.16], [0.0, -6.99, 18.16], [2.02, -8.16, 19.65], [-2.02, -8.16, 19.65], [2.02, -5.83, 21.8], [0.0, -9.33, 21.8], [-0.02, -7.01, 23.87], [-2.0, -10.48, 23.88], [-2.03, -8.18, 25.44], [2.03, -8.16, 25.38], [2.0, -5.84, 26.82], [0.02, -9.31, 26.88], [0.05, -6.96, 28.87], [-2.05, -3.51, 7.58], [-4.03, -4.66, 9.45], [-0.01, -4.67, 9.41], [0.02, -2.32, 10.88], [-2.04, -5.84, 10.93], [-2.0, -3.49, 12.39], [2.0, -3.51, 12.39], [0.0, -4.66, 14.52], [-4.04, -4.66, 14.52], [-2.02, -5.83, 16.67], [0.0, -2.33, 16.67], [-4.04, -6.99, 18.16], [-2.02, -3.5, 18.16], [-0.0, -4.66, 19.65], [-4.04, -4.66, 19.65], [0.0, -2.33, 21.8], [-2.02, -5.83, 21.8], [-2.04, -3.52, 23.86], [-4.02, -6.99, 23.88], [-4.06, -4.69, 25.42], [0.01, -4.67, 25.38], [-0.03, -2.34, 26.82], [-2.0, -5.82, 26.86], [-2.05, -3.48, 28.82], [4.01, -14.01, 7.58], [2.03, -15.15, 9.45], [6.05, -15.16, 9.41], [6.07, -12.82, 10.88], [4.02, -16.33, 10.93], [4.05, -13.98, 12.39], [8.06, -14.0, 12.39], [6.06, -15.15, 14.52], [2.02, -15.15, 14.52], [4.04, -16.32, 16.67], [6.06, -12.82, 16.67], [2.02, -17.49, 18.16], [4.04, -13.99, 18.16], [6.06, -15.15, 19.65], [2.02, -15.15, 19.65], [6.06, -12.82, 21.8], [4.04, -16.32, 21.8], [4.02, -14.0, 23.85], [-6.04, -3.5, 23.86], [1.99, -15.17, 25.41], [-2.01, -1.17, 25.36], [6.04, -12.84, 26.8], [-4.03, -2.34, 26.82], [4.03, -14.03, 28.75], [-0.72, -6.74, 52.4], [0.93, -2.61, 52.4], [1.49, -6.21, 52.9], [-0.87, -9.12, 52.9], [1.55, -4.58, 51.11], [-2.11, -5.22, 51.11], [-2.14, -8.05, 50.84], [1.78, -7.84, 50.84], [-3.51, -5.53, 49.1], [0.6, -5.64, 49.1], [2.84, -6.89, 48.82], [-0.78, -7.61, 48.82], [-0.02, -4.05, 47.26], [-2.44, -6.85, 47.26], [0.28, -8.98, 47.01], [2.2, -5.29, 47.01], [-1.06, -6.64, 45.22], [0.86, -2.96, 45.22], [1.33, -6.38, 44.97], [-1.1, -9.18, 44.97], [1.49, -4.59, 43.38], [-2.15, -5.28, 43.38], [-2.18, -7.82, 43.13], [1.96, -8.01, 43.13], [-3.53, -5.5, 41.34], [0.61, -5.68, 41.34], [2.84, -6.92, 41.09], [-0.8, -7.62, 41.09], [-0.02, -4.05, 39.5], [-2.44, -6.85, 39.5], [0.28, -8.98, 39.25], [2.2, -5.29, 39.25], [-1.06, -6.64, 37.46], [0.86, -2.96, 37.46], [1.33, -6.38, 37.21], [-1.1, -9.18, 37.21], [1.49, -4.56, 35.64], [-2.12, -5.28, 35.65], [-2.17, -7.85, 35.38], [1.94, -7.97, 35.38], [-3.52, -5.75, 33.69], [0.43, -5.55, 33.65], [2.87, -6.91, 33.35], [-0.78, -7.57, 33.36], [0.13, -3.9, 31.55], [-2.22, -6.81, 31.55], [0.65, -9.12, 32.19], [2.26, -4.93, 32.09], [1.97, -11.41, 52.4], [3.62, -7.28, 52.4], [4.18, -10.88, 52.9], [1.82, -13.79, 52.9], [4.24, -9.24, 51.11], [0.58, -9.89, 51.11], [0.55, -12.71, 50.84], [4.47, -12.51, 50.84], [-0.82, -10.19, 49.1], [3.29, -10.3, 49.1], [5.53, -11.56, 48.82], [1.92, -12.28, 48.82], [2.67, -8.72, 47.26], [0.25, -11.52, 47.26], [2.98, -13.64, 47.01], [4.89, -9.95, 47.01], [1.63, -11.3, 45.22], [3.55, -7.62, 45.22], [4.02, -11.05, 44.97], [1.6, -13.84, 44.97], [4.18, -9.25, 43.38], [0.54, -9.94, 43.38], [0.51, -12.48, 43.13], [4.66, -12.67, 43.13], [-0.83, -10.16, 41.34], [3.31, -10.35, 41.34], [5.53, -11.58, 41.09], [1.89, -12.28, 41.09], [2.67, -8.72, 39.5], [0.25, -11.52, 39.5], [2.98, -13.64, 39.25], [4.89, -9.95, 39.25], [1.63, -11.3, 37.46], [3.55, -7.62, 37.46], [4.02, -11.05, 37.21], [1.6, -13.84, 37.21], [4.19, -9.22, 35.65], [0.57, -9.95, 35.64], [0.53, -12.52, 35.38], [4.64, -12.63, 35.39], [-0.84, -10.39, 33.67], [3.1, -10.18, 33.66], [5.57, -11.54, 33.38], [1.91, -12.22, 33.37], [2.81, -8.52, 31.53], [0.45, -11.47, 31.57], [3.37, -13.77, 32.24], [4.93, -9.6, 32.08], [-3.42, -2.08, 52.4], [6.31, -11.94, 52.4], [-1.21, -1.55, 52.9], [-3.57, -4.46, 52.9], [6.93, -13.9, 51.11], [3.27, -14.55, 51.11], [-4.83, -3.39, 50.84], [-0.91, -3.18, 50.84], [1.88, -14.85, 49.1], [5.98, -14.96, 49.1], [0.15, -2.23, 48.82], [-3.47, -2.95, 48.82], [5.36, -13.38, 47.26], [2.94, -16.18, 47.26], [-2.41, -4.31, 47.01], [-0.49, -0.62, 47.01], [4.32, -15.96, 45.22], [6.24, -12.28, 45.22], [-1.37, -1.72, 44.97], [-3.79, -4.52, 44.97], [6.88, -13.91, 43.38], [3.24, -14.6, 43.38], [-4.87, -3.16, 43.13], [-0.73, -3.35, 43.13], [1.86, -14.82, 41.34], [6.0, -15.01, 41.34], [0.14, -2.26, 41.09], [-3.49, -2.95, 41.09], [5.36, -13.38, 39.5], [2.94, -16.18, 39.5], [-2.41, -4.31, 39.25], [-0.49, -0.62, 39.25], [4.32, -15.96, 37.46], [6.24, -12.28, 37.46], [-1.37, -1.72, 37.21], [-3.79, -4.52, 37.21], [6.88, -13.88, 35.64], [3.26, -14.61, 35.65], [-4.86, -3.19, 35.37], [-0.74, -3.3, 35.37], [1.87, -15.07, 33.67], [5.82, -14.85, 33.65], [0.19, -2.25, 33.34], [-3.45, -2.9, 33.37], [5.53, -13.19, 31.61], [3.2, -16.12, 31.55], [-2.02, -4.47, 32.24], [-0.4, -0.26, 32.09]], "relaxed_positions_A": [[1.99, -10.51, 7.58], [0.01, -11.65, 9.45], [4.03, -11.66, 9.41], [4.05, -9.32, 10.88], [2.0, -12.84, 10.93], [2.03, -10.48, 12.39], [6.04, -10.5, 12.39], [4.04, -11.66, 14.52], [0.0, -11.66, 14.52], [2.02, -12.82, 16.67], [4.04, -9.33, 16.67], [0.0, -13.99, 18.16], [2.02, -10.49, 18.16], [4.04, -11.66, 19.65], [0.0, -11.66, 19.65], [4.04, -9.33, 21.8], [2.02, -12.82, 21.8], [2.0, -10.49, 23.93], [0.01, -13.97, 23.92], [-0.02, -11.66, 25.45], [4.06, -11.65, 25.39], [4.05, -9.33, 26.88], [2.03, -12.82, 26.89], [2.08, -10.5, 28.78], [-0.03, -7.01, 7.58], [-2.01, -8.15, 9.45], [2.01, -8.17, 9.41], [2.03, -5.82, 10.88], [-0.02, -9.34, 10.93], [0.02, -6.98, 12.39], [4.02, -7.0, 12.39], [2.02, -8.16, 14.52], [-2.02, -8.16, 14.52], [0.0, -9.33, 16.67], [2.02, -5.83, 16.67], [-2.02, -10.49, 18.16], [0.0, -6.99, 18.16], [2.02, -8.16, 19.65], [-2.02, -8.16, 19.65], [2.02, -5.83, 21.8], [0.0, -9.33, 21.8], [-0.01, -7.0, 23.94], [-2.01, -10.47, 23.94], [-2.03, -8.17, 25.48], [2.04, -8.15, 25.43], [2.01, -5.83, 26.92], [0.02, -9.32, 26.94], [0.03, -6.97, 28.84], [-2.05, -3.51, 7.58], [-4.03, -4.66, 9.45], [-0.01, -4.67, 9.41], [0.02, -2.32, 10.88], [-2.04, -5.84, 10.93], [-2.0, -3.49, 12.39], [2.0, -3.51, 12.39], [0.0, -4.66, 14.52], [-4.04, -4.66, 14.52], [-2.02, -5.83, 16.67], [0.0, -2.33, 16.67], [-4.04, -6.99, 18.16], [-2.02, -3.5, 18.16], [0.0, -4.66, 19.65], [-4.04, -4.66, 19.65], [0.0, -2.33, 21.8], [-2.02, -5.83, 21.8], [-2.03, -3.52, 23.93], [-4.02, -7.0, 23.94], [-4.06, -4.69, 25.45], [0.01, -4.66, 25.43], [-0.02, -2.33, 26.9], [-2.01, -5.82, 26.93], [-2.06, -3.47, 28.8], [4.01, -14.01, 7.58], [2.03, -15.15, 9.45], [6.05, -15.16, 9.41], [6.07, -12.82, 10.88], [4.02, -16.33, 10.93], [4.05, -13.98, 12.39], [8.06, -14.0, 12.39], [6.06, -15.15, 14.52], [2.02, -15.15, 14.52], [4.04, -16.32, 16.67], [6.06, -12.82, 16.67], [2.02, -17.49, 18.16], [4.04, -13.99, 18.16], [6.06, -15.15, 19.65], [2.02, -15.15, 19.65], [6.06, -12.82, 21.8], [4.04, -16.32, 21.8], [4.02, -14.0, 23.91], [-6.04, -3.5, 23.92], [1.99, -15.17, 25.43], [-2.01, -1.16, 25.4], [6.05, -12.83, 26.87], [-4.04, -2.34, 26.88], [4.02, -14.02, 28.73], [-0.73, -6.74, 52.42], [0.92, -2.61, 52.42], [1.48, -6.21, 52.92], [-0.88, -9.12, 52.92], [1.54, -4.58, 51.12], [-2.12, -5.22, 51.12], [-2.15, -8.05, 50.85], [1.77, -7.84, 50.86], [-3.52, -5.53, 49.12], [0.59, -5.64, 49.11], [2.83, -6.89, 48.83], [-0.79, -7.61, 48.84], [-0.03, -4.05, 47.27], [-2.45, -6.85, 47.28], [0.27, -8.98, 47.03], [2.19, -5.29, 47.03], [-1.07, -6.64, 45.23], [0.85, -2.96, 45.23], [1.32, -6.38, 44.99], [-1.11, -9.18, 44.98], [1.48, -4.59, 43.39], [-2.16, -5.28, 43.39], [-2.19, -7.82, 43.14], [1.95, -8.01, 43.15], [-3.54, -5.5, 41.35], [0.6, -5.68, 41.35], [2.83, -6.92, 41.1], [-0.81, -7.62, 41.1], [-0.03, -4.05, 39.51], [-2.45, -6.85, 39.51], [0.27, -8.98, 39.26], [2.19, -5.29, 39.26], [-1.07, -6.64, 37.47], [0.85, -2.96, 37.47], [1.32, -6.38, 37.22], [-1.11, -9.18, 37.22], [1.51, -4.56, 35.66], [-2.12, -5.26, 35.67], [-2.15, -7.84, 35.38], [1.95, -7.95, 35.38], [-3.5, -5.8, 33.68], [0.42, -5.52, 33.64], [2.87, -6.88, 33.37], [-0.77, -7.59, 33.37], [0.11, -3.86, 31.57], [-2.2, -6.83, 31.57], [0.63, -9.14, 32.15], [2.24, -4.94, 32.03], [1.96, -11.41, 52.42], [3.61, -7.28, 52.42], [4.17, -10.88, 52.92], [1.81, -13.79, 52.92], [4.23, -9.24, 51.12], [0.57, -9.89, 51.12], [0.54, -12.71, 50.85], [4.46, -12.51, 50.86], [-0.83, -10.19, 49.12], [3.28, -10.3, 49.11], [5.52, -11.56, 48.83], [1.91, -12.28, 48.84], [2.66, -8.72, 47.27], [0.24, -11.52, 47.28], [2.97, -13.64, 47.03], [4.88, -9.95, 47.03], [1.62, -11.3, 45.23], [3.54, -7.62, 45.23], [4.01, -11.05, 44.99], [1.59, -13.84, 44.98], [4.17, -9.25, 43.39], [0.53, -9.94, 43.39], [0.5, -12.48, 43.14], [4.65, -12.67, 43.15], [-0.84, -10.16, 41.35], [3.3, -10.35, 41.35], [5.52, -11.58, 41.1], [1.88, -12.28, 41.1], [2.66, -8.72, 39.51], [0.24, -11.52, 39.51], [2.97, -13.64, 39.26], [4.88, -9.95, 39.26], [1.62, -11.3, 37.47], [3.54, -7.62, 37.47], [4.01, -11.05, 37.22], [1.59, -13.84, 37.22], [4.2, -9.22, 35.66], [0.57, -9.93, 35.66], [0.54, -12.51, 35.38], [4.65, -12.62, 35.38], [-0.82, -10.43, 33.66], [3.08, -10.15, 33.65], [5.57, -11.53, 33.39], [1.93, -12.24, 33.39], [2.8, -8.49, 31.55], [0.47, -11.51, 31.6], [3.35, -13.79, 32.21], [4.9, -9.6, 32.06], [-3.43, -2.08, 52.42], [6.3, -11.94, 52.42], [-1.22, -1.55, 52.92], [-3.58, -4.46, 52.92], [6.92, -13.9, 51.12], [3.26, -14.55, 51.12], [-4.84, -3.39, 50.85], [-0.92, -3.18, 50.86], [1.87, -14.85, 49.12], [5.97, -14.96, 49.11], [0.14, -2.23, 48.83], [-3.48, -2.95, 48.84], [5.35, -13.38, 47.27], [2.93, -16.18, 47.28], [-2.42, -4.31, 47.03], [-0.5, -0.63, 47.03], [4.31, -15.97, 45.23], [6.23, -12.28, 45.23], [-1.38, -1.72, 44.99], [-3.8, -4.52, 44.98], [6.87, -13.91, 43.39], [3.23, -14.6, 43.39], [-4.88, -3.16, 43.14], [-0.74, -3.35, 43.15], [1.85, -14.82, 41.35], [5.99, -15.01, 41.35], [0.13, -2.26, 41.1], [-3.5, -2.95, 41.1], [5.35, -13.38, 39.51], [2.93, -16.18, 39.51], [-2.42, -4.31, 39.26], [-0.5, -0.63, 39.26], [4.31, -15.97, 37.47], [6.23, -12.28, 37.47], [-1.38, -1.72, 37.22], [-3.8, -4.52, 37.22], [6.89, -13.88, 35.66], [3.27, -14.59, 35.67], [-4.84, -3.18, 35.37], [-0.73, -3.28, 35.37], [1.89, -15.11, 33.67], [5.81, -14.83, 33.65], [0.19, -2.22, 33.36], [-3.45, -2.91, 33.38], [5.51, -13.16, 31.61], [3.21, -16.15, 31.56], [-2.03, -4.49, 32.22], [-0.43, -0.26, 32.05]], "largest_force_eV_per_A": 0.021}, "notes_on_the_results": {"warnings": ["KTbS₂'s bare levels, and so the dipole, are those of its partly filled plane, and may be far from a real surface's. So may the line-up, where the crystals hardly bond.", "In r²SCAN's narrower gaps the two crystals' bands overlap, so charge that passes between them may make the offsets too small.", "The comparison with measurements had no search of the whole zone, and took every spin–orbit shift from r²SCAN, so it doesn't test how the edges of ZnAs are found here."]}, "run_times": ["structure search with the learned potential PET-MAD and D3 (240 atoms): 389 s on 16 vCPUs (AMD EPYC).", "r²SCAN+rVV10 potentials and edges of a bulk crystal in our DFT code, 2 runs (4 to 16 atoms): 4 to 7 s each on 16 vCPUs (AMD EPYC).", "HSE06 band edges of a bulk crystal in our DFT code (4 atoms): 38 s on 16 vCPUs (Intel Xeon).", "HSE06 band edges of a bulk crystal in our DFT code (16 atoms): 13 s on 16 vCPUs (AMD EPYC).", "r²SCAN+rVV10 relaxation of a slab in our DFT code, 3 runs (96 to 240 atoms): 67 to 2,632 s each on 16 vCPUs (AMD EPYC).", "r²SCAN+rVV10 single point of a slab in our DFT code (240 atoms): 491 s on 60 vCPUs (AMD EPYC).", "r²SCAN+rVV10 single point of a slab in our DFT code, 2 runs (96 to 144 atoms): 59 to 197 s each on 16 vCPUs (AMD EPYC).", "HSE06 band edges of KTbS₂, at listed points and over the zone, in our DFT code (4 atoms): 11 s on 16 vCPUs (AMD EPYC).", "HSE06 band edges of ZnAs, at listed points and over the zone, in our DFT code (16 atoms): 15 s on 16 vCPUs (AMD EPYC)."]}